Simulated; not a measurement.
{"formula": "VSb2Se4", "space_group": "C2/m", "property": "magnetic ground state among collinear orders", "method": {"name": "r²SCAN+rVV10", "program": "dft", "known_error": "On insulators without a U in our tests, it told rightly whether a magnet has a net moment or is an antiferromagnet in 124 of 135, missed measured ordered moments by 0.4 μB on average, and gave an order to 9 of 22 that really have none. Its competing phases and elements may have used any of our builds. Put on one zero, their energies agreed within 0.13 meV per atom in nine of ten, but about one magnetic run in fifty ended in another state."}, "notes": ["The moments are spins alone, and a site's is that within a sphere whose radius is about 0.4 of its atom's shortest bond.", "A label such as V1 counts that element's sites, in the structure's order.", "The values with spin–orbit coupling rest on a further run, with no atom moved and the spins started along c. All the others leave it out.", "Without a U, the gap in r²SCAN+rVV10 of a compound with moments on an open d shell can be several times too narrow."], "caution": "Some of these results are doubtful; see the notes after them.", "structure": {"cell": {"a": 13.001, "b": 3.927, "c": 15.703, "beta": 114.04}, "sites": [["V", "2a", 0, 0, 0], ["V", "2c", 0, 0, 0.5], ["Sb", "4i", 0.2313, 0, 0.3738], ["Sb", "4i", 0.3569, 0, 0.1335], ["Se", "4i", 0.0122, 0, 0.1703], ["Se", "4i", 0.1593, 0, 0.6738], ["Se", "4i", 0.3493, 0, 0.9637], ["Se", "4i", 0.3926, 0, 0.5427]], "relaxed_in": "r²SCAN+rVV10", "starting_structure": "a guess, made by putting other elements into another crystal's structure, and relaxing or resizing it with learned potentials"}, "values": {"magnetic_order": "ferromagnetic", "kind_of_order_is_decided_in_this_method": true, "net_moment_μB_per_formula_unit": 3.0, "magnetisation_T": 0.19, "site_moments_μB": {"V1": 2.45, "V2": 2.5, "Sb1": 0.03, "Sb2": 0.05}, "with_spin_orbit": {"sizes_of_spin_moments_μB": {"V": 2.47}, "net_spin_moment_μB_per_formula_unit": 2.99}, "without_it_on_the_same_k_points": {"sizes_of_spin_moments_μB": {"V": 2.47}, "net_spin_moment_μB_per_formula_unit": 3.0}, "list_of_orders": [{"order": "parallel spins", "energy_meV_per_magnetic_atom": 0}, {"order": "spins opposed in none of the V1–V1 pairs at 3.93 Å, none at 6.79 Å and half of the V1–V2 pairs at 7.85 Å", "energy_meV_per_magnetic_atom": 1.0}, {"order": "spins opposed in none of the V1–V1 pairs at 3.93 Å, none at 6.79 Å and all of the V1–V2 pairs at 7.85 Å", "energy_meV_per_magnetic_atom": 1.8}, {"order": "spins opposed in all of the V1–V1 pairs at 3.93 Å, half at 6.79 Å and all of the V1–V2 pairs at 7.85 Å", "energy_meV_per_magnetic_atom": 6.6}]}, "ground_state": {"method": "r²SCAN+rVV10", "program": "dft", "energy_above_hull_meV_per_atom": 43}, "notes_on_the_results": {"notes": ["By their coarse meshes of k-points, the list's energies can be several meV off.", "This is the lowest state found from 12 collinear starts. The list's distances and energies, per V, are from rougher runs with fewer k-points, on the structure relaxed from parallel spins. With the full k-points, and relaxed only where that promised a gain, the best other state of short period (spins opposed in none of the V1–V1 pairs at 3.93 Å, none at 6.79 Å and all of V1–V2 at 7.85 Å) lies 2.1 meV per V higher. An order that turns over less often, as with two layers up and two down, or unevenly, as with one spin in four, lies closer to parallel spins, at +1.0 meV per V with the full k-points, but isn't counted as the best other state. The list leaves out further states, from +2.5 up."]}}